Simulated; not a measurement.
{"formula": "Ti6SiTe2", "space_group": "P-62m", "property": "Bader charges", "method": {"name": "r²SCAN, with Bader's analysis of the density", "program": "our DFT code", "known_error": "In our tests on over 100 crystals, our DFT code's and VASP's mean charges of an element differed by 0.01 e in the median, and by about 0.3 e at most, in perchlorates, where our DFT code's match a calculation with all the electrons."}, "notes": ["A Bader charge is not an oxidation state: in a salt it's usually smaller, and in an alloy it also counts how the atoms share the space.", "Our own script averages the atoms' charges, and gives any maximum of the density on a bond between two like atoms of a non-metal or metalloid to those atoms.", "Electrons between the atoms, as in an electride, count as an atom's unless the density has a maximum there.", "The values leave out spin–orbit coupling."], "caution": "The crystal's structure or ground state is in some doubt; see the notes after the results.", "values": {"mean_charges_e": {"Ti": 0.97, "Si": -2.37, "Te": -1.71}, "mean_basin_volumes_Å3": {"Ti": 12.8, "Si": 23.1, "Te": 30.1}}, "structure": {"cell": {"a": 7.101, "c": 3.668}, "sites": [["Ti", "3f", 0.3776, 0, 0], ["Ti", "3g", 0.7606, 0, 0.5], ["Si", "1a", 0, 0, 0], ["Te", "2d", "1/3", "2/3", 0.5]], "relaxed_in": "r²SCAN", "starting_structure": "a guess, made by putting other elements into another crystal's structure, and relaxing or resizing it with learned potentials"}, "ground_state": {"method": "r²SCAN", "program": "our DFT code", "energy_above_hull_meV_per_atom": 33, "magnetic_order": "ferromagnetic"}, "notes_on_the_results": {"notes": ["The remaining notes are on the crystal's structure and ground state.", "DFT often gives a metal weak moments that the real one lacks, so this one's may not be real."]}, "run_times": {"this_property": ["Our DFT code, r²SCAN single point with Bader charges (9 atoms, 672 k-points, spin-polarised): 1.7 min on 4 vCPUs (AMD EPYC)."]}}